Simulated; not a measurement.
{"series": "A monolayer of CuGaP₂Se₆, of CuInP₂S₆'s type", "what_changes": "the density of added electrons", "about": "These values are gathered from the members' own records, and the series may have further members that aren't given here. A pair of members is compared in the methods that have both. The methods disagree on it if two put it in opposite orders, each by more than any stated margin, and it's otherwise too close to tell if one is within that margin. Signs are counted likewise. A percentage is null where the mean size is within the margin. Agreement between methods doesn't show that they're right.", "quantities": [{"quantity": "the potential's step in the polar form, in mV", "methods_and_checks": ["Plane-wave PAW DFT in VASP, for free-standing layers with static nuclei, each in its method's own structure. Each layer's type of structure is assumed, and it may never have been made in that form. A step is the electrostatic potential in the vacuum above less that below. The top of the reversal is the highest point of the path by which every cell reverses at once, with the lattice held and with no field or carriers. The response to carriers wasn't checked against measurements in these layers. The atoms are held."], "members": [{"member": "−10×10¹³ electrons/cm²", "r²SCAN+rVV10": 384.5, "PBEsol": 339.3, "PBEsol with spin–orbit coupling": 334.5, "LDA": 339.9}, {"member": "−3×10¹³ electrons/cm²", "r²SCAN+rVV10": 380.5, "PBEsol": 346.0, "PBEsol with spin–orbit coupling": 343.5, "LDA": 348.0}, {"member": "−1×10¹³ electrons/cm²", "r²SCAN+rVV10": 370.8, "PBEsol": 339.5, "PBEsol with spin–orbit coupling": 338.2, "LDA": 339.0}, {"member": "0×10¹³ electrons/cm²", "r²SCAN+rVV10": 360.9, "PBEsol": 331.7, "PBEsol with spin–orbit coupling": 330.4, "LDA": 330.2}, {"member": "+1×10¹³ electrons/cm²", "r²SCAN+rVV10": 351.1, "PBEsol": 322.8, "PBEsol with spin–orbit coupling": 321.5, "LDA": 324.2}, {"member": "+3×10¹³ electrons/cm²", "r²SCAN+rVV10": 334.5, "PBEsol": 309.1, "PBEsol with spin–orbit coupling": 308.1, "LDA": 315.9}], "agreement": {"margin": 0.5, "all methods": {"on_each_member's_sign": {"agree": 6, "disagree": 0}, "on_each_pair's_order": {"agree": 13, "disagree": 2}}, "PBEsol against r²SCAN+rVV10": {"on_each_member's_sign": {"agree": 6, "disagree": 0}, "on_each_pair's_order": {"agree": 13, "disagree": 1, "too_close_to_tell": 1}, "mean_difference": -32.3, "mean_absolute_difference_as_percent_of_the_mean_size": 8.9, "mean_absolute_difference_in_changes_between_members_as_percent_of_their_mean_size": 34.4}, "PBEsol with spin–orbit coupling against r²SCAN+rVV10": {"on_each_member's_sign": {"agree": 6, "disagree": 0}, "on_each_pair's_order": {"agree": 13, "disagree": 2}, "mean_difference": -34.4, "mean_absolute_difference_as_percent_of_the_mean_size": 9.4, "mean_absolute_difference_in_changes_between_members_as_percent_of_their_mean_size": 40.9}, "LDA against r²SCAN+rVV10": {"on_each_member's_sign": {"agree": 6, "disagree": 0}, "on_each_pair's_order": {"agree": 14, "disagree": 1}, "mean_difference": -30.9, "mean_absolute_difference_as_percent_of_the_mean_size": 8.5, "mean_absolute_difference_in_changes_between_members_as_percent_of_their_mean_size": 42.5}}}, {"quantity": "the energy of the top of the reversal over the polar form, in meV per cell", "methods_and_checks": ["Plane-wave PAW DFT in VASP, for free-standing layers with static nuclei, each in its method's own structure. Each layer's type of structure is assumed, and it may never have been made in that form. A step is the electrostatic potential in the vacuum above less that below. The top of the reversal is the highest point of the path by which every cell reverses at once, with the lattice held and with no field or carriers. The response to carriers wasn't checked against measurements in these layers. The atoms are held."], "members": [{"member": "−10×10¹³ electrons/cm²", "r²SCAN+rVV10": -73.88, "PBEsol": -106.53, "LDA": -60.59}, {"member": "−3×10¹³ electrons/cm²", "r²SCAN+rVV10": 35.47, "PBEsol": -13.46, "LDA": -4.15}, {"member": "−1×10¹³ electrons/cm²", "r²SCAN+rVV10": 71.23, "PBEsol": 16.33, "LDA": 13.57}, {"member": "0×10¹³ electrons/cm²", "r²SCAN+rVV10": 89.82, "PBEsol": 31.68, "LDA": 22.49}, {"member": "+1×10¹³ electrons/cm²", "r²SCAN+rVV10": 90.09, "PBEsol": 31.95, "LDA": 23.91}, {"member": "+3×10¹³ electrons/cm²", "r²SCAN+rVV10": 86.83, "PBEsol": 28.03, "LDA": 22.76}], "agreement": {"margin": 0.05, "all methods": {"on_each_member's_sign": {"agree": 5, "disagree": 1}, "on_each_pair's_order": {"agree": 14, "disagree": 1}}, "PBEsol against r²SCAN+rVV10": {"on_each_member's_sign": {"agree": 5, "disagree": 1}, "on_each_pair's_order": {"agree": 15, "disagree": 0}, "mean_difference": -51.9, "mean_absolute_difference_as_percent_of_the_mean_size": 69.7, "mean_absolute_difference_in_changes_between_members_as_percent_of_their_mean_size": 16.2}, "LDA against r²SCAN+rVV10": {"on_each_member's_sign": {"agree": 5, "disagree": 1}, "on_each_pair's_order": {"agree": 14, "disagree": 1}, "mean_difference": -46.9, "mean_absolute_difference_as_percent_of_the_mean_size": 68.9, "mean_absolute_difference_in_changes_between_members_as_percent_of_their_mean_size": 49.0}}}]}